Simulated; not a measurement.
{"formula": "Y2CP", "space_group": "P1", "property": "plasma frequency and Fermi velocity", "method": {"name": "r²SCAN", "program": "The DFT code and BoltzTraP2 26.3.1", "known_error": "In our tests on 28 metals, its plasma frequencies missed the measured ones by 13% in the median and were mostly too high, most of all in the magnets Fe and FeSn, at 1.7 and 2.6 times the measured."}, "notes": ["BoltzTraP2 interpolated the bands from 450 irreducible k-points. The sums over the Fermi surface are at 300 K, without spin–orbit coupling. The plasma frequency is Drude's, unscreened. All electrons are taken to have one mean free path λ, which isn't calculated. Correlations that make electrons heavier are left out."], "structure": {"cell": {"a": 8.425, "b": 8.39, "c": 8.582, "alpha": 90.07, "beta": 89.93, "gamma": 90.24}, "sites": [["Y", "1a", 0, 0, 0], ["Y", "1a", 0.0104, 0.098, 0.4317], ["Y", "1a", 0.1283, 0.3316, 0.7684], ["Y", "1a", 0.1432, 0.7499, 0.6785], ["Y", "1a", 0.2154, 0.3536, 0.1402], ["Y", "1a", 0.2374, 0.7288, 0.249], ["Y", "1a", 0.3694, 0.9872, 0.911], ["Y", "1a", 0.3855, 0.0788, 0.5415], ["Y", "1a", 0.4658, 0.6196, 0.9151], ["Y", "1a", 0.4998, 0.511, 0.5393], ["Y", "1a", 0.6116, 0.8545, 0.2869], ["Y", "1a", 0.6503, 0.2383, 0.1407], ["Y", "1a", 0.7327, 0.854, 0.6589], ["Y", "1a", 0.7627, 0.2317, 0.7704], ["Y", "1a", 0.8794, 0.4742, 0.3949], ["Y", "1a", 0.8979, 0.5943, 0.021], ["C", "1a", 0.1485, 0.0426, 0.6907], ["C", "1a", 0.1803, 0.7576, 0.9652], ["C", "1a", 0.1824, 0.5889, 0.9847], ["C", "1a", 0.4402, 0.7739, 0.6779], ["C", "1a", 0.4717, 0.7979, 0.5176], ["C", "1a", 0.9272, 0.2864, 0.0075], ["C", "1a", 0.9276, 0.3269, 0.1658], ["C", "1a", 0.981, 0.0462, 0.7102], ["P", "1a", 0.1944, 0.4278, 0.4651], ["P", "1a", 0.3092, 0.0518, 0.2252], ["P", "1a", 0.4488, 0.3003, 0.8386], ["P", "1a", 0.5593, 0.5416, 0.2144], ["P", "1a", 0.6875, 0.1737, 0.4579], ["P", "1a", 0.6858, 0.9244, 0.9754], ["P", "1a", 0.826, 0.5506, 0.7088], ["P", "1a", 0.9326, 0.7974, 0.3359]], "relaxed_in": "r²SCAN", "starting_structure": "a guess, made by putting other elements into another crystal's structure, and relaxing or resizing it with learned potentials"}, "values": {"plasma_frequency_eV": 0.77, "rms_fermi_velocity_1e5_m_per_s": 1.56, "resistivity_times_mean_free_path_1e-16_ohm_m2": 142, "lowest_plasma_frequency_eV": 0.51, "highest_plasma_frequency_eV": 0.96, "resistivity_times_mean_free_path_along_best_axis_1e-16_ohm_m2": 94.9, "resistivity_times_mean_free_path_along_worst_axis_1e-16_ohm_m2": 297}, "ground_state": {"method": "r²SCAN", "program": "dft", "energy_above_hull_meV_per_atom": 74, "magnetic_order": "none"}, "notes_on_the_results": {"notes": ["The plasma frequency is 0.96 eV at 15° from the normal to the ac plane, 0.77 at 17° from a and 0.51 at 11° from c, with a root mean square of 0.77. On their own k-mesh, these sums have 0.18 states per eV and atom at the Fermi level.", "The resistivity times λ is 94.9 × 10⁻¹⁶ Ω m² at 11° from the normal to the ac plane, 138 at 20° from a and 297 at 18° from c, with a harmonic mean of 142."]}, "run_times": {"this_property": ["r²SCAN single point with band energies, 5 runs (32 atoms, 90 k-points): from 2.2 min (bands at 68 k-points) to 5.7 min (bands at 450 k-points) on 16 vCPUs (Intel Xeon), summing to 17 min.", "BoltzTraP2, band interpolation and Boltzmann transport, 3 runs (32 atoms, 7 bands): from 2 s (68 irreducible k-points) to 2 s (450 irreducible k-points) on 4 vCPUs (AMD EPYC), summing to 6 s.", "Together these used 4.6 vCPU-hours."]}}